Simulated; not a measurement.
{"reaction": "RhCl3 + CH3OH → Rh(CH3O)Cl2 + HCl", "what": "Protolysis in the gas: the CH3O of CH3OH takes the place of Cl on Rh, and that leaves with its H.", "about": "One reaction of two uncharged molecules in the gas. The first is a precursor for atomic layer or chemical vapour deposition, a fragment of one or the product of its earlier exchanges, and the other a co-reactant, etchant, by-product or radical that it may meet. Such reactions run where doses overlap, and are only analogues of those on a surface. The reaction was listed by rule, so the same pair may react faster in another way, and its molecules may never have been made. Each is taken as a monomer, though some, such as BH3 and many of Al's, dimerise. Formulas show which atoms are joined, and no multiple bonds.", "method": {"program": "PySCF 2.15.1, in Gaussian basis sets with density fitting. Elements beyond Kr have scalar-relativistic core potentials, and lighter ones no relativity.", "search": "The learned potential OrbMol-v2 searched each molecule's shapes, conformers and spins. It sought the path from random guesses with the bonds half made, and by drawing the free molecules together, and followed each saddle down on both sides. Isomers of one complex are taken to interconvert freely.", "structures": "The lowest few forms of each molecule and the lowest path's saddles were relaxed in ωB97X-D3(BJ), in def2-TZVP with def2-SVP on C and H. So were that path's intermediates, and the reactants' complex and the deepest one where the potential binds them by over 34 kJ/mol, in one whole spin. That functional also gave the harmonic vibrations (by finite differences), the dipoles, the Mayer bond orders and the Hirshfeld charges, whose free atoms are spherical, spin-restricted Hartree–Fock ones.", "energies": "Single points on those structures in def2-TZVPD, with no counterpoise correction. ωB97M-V is the main method, and each molecule has the spin that is lowest in it. Open shells are unrestricted, and so is a singlet saddle, pair's complex or molecule with a partly filled d shell, where ωB97X-D3(BJ) finds that lower. Those states were tested for stability only in that functional, from which the others start. The d⁰ molecules of Cr, Ru and Os were tested too, unless a doubt says otherwise, but are taken as open shells only where all four functionals prefer that by 8 kJ/mol or more, since exact exchange favours it. Other singlet molecules are restricted and untested. r²SCAN has no exact exchange, and usually puts barriers too low. Spin–orbit coupling is left out, but for the levels of free O, OH and halogen atoms, which are from separate first-order PBE0 runs in our DFT code.", "CCSD(T)": "On restricted Hartree–Fock orbitals with a frozen core, in def2-TZVPP, plus MP2's change on going to def2-QZVPP. It isn't extrapolated to a complete basis. Transition metals' outer s and p shells, and the d shells of Ga to Br and In to I, are correlated in these valence bases with no counterpoise correction, which overbinds their saddles and complexes (by up to 26 kJ/mol, or 39%, in a few tests in MP2).", "thermal_terms": "Ideal gases at 1 bar, of rigid rotors with unscaled harmonic vibrations, each in one conformer. The entropy of modes under about 100 cm⁻¹ is damped by Grimme's formula. All the methods share these terms.", "rates": "Transition-state theory from the free reactants over each saddle, with Eckart's tunnelling. That is in series with their meeting, as hard spheres 5 Å across, and with the products' parting, by detailed balance with such a meeting (or for a single product, with its falling apart at kT/h). They're forward rates, in the limit of high pressure, with any complex in a steady state. An error of 10 kJ/mol changes one eightfold at 300 °C. The shared entropies' error can be tenfold too, and isn't in the spread."}, "known_errors": ["Against measurements on small molecules, ωB97M-V missed three of our five marks. Its reaction enthalpies are off by 7 kJ/mol on average (8%) in 27 cases with no transition metal, which passed, and by 20 (24%) in 14 with one, which missed. Its 16 rates of abstraction are off threefold on average, which passed. Its 12 other rates are off twentyfold, and their changes between like cases by 106%, which missed. The worst are its only two of transition metals: Ti(NMe2)4 with NH3 is ten million times too slow, for no known reason, and Fe(CO)4 with H2, which changes spin, 20,000 times too fast. Its 20 activation energies are off by 7 kJ/mol (42%), which missed. In that order CCSD(T), which lacks that Ti case, is off by 6%, 16%, elevenfold, eightfold and 21%. Four more cases have no calculated rate. Nearly all the rates are of silanes and germanes, and none is of Mo, W, Ru, Rh or Ir, nor of an exchange between centres, a silylation, an addition to an oxo or a transfer of O.", "In 47 random cases with a rate, most of them small, a separate search from other random starts gave one over ten times higher in 1 (2%), by 300,000 times, and over ten times lower in 2.", "DFT refines only the potential's lowest saddle for a stage, unless that fails. "], "molecules": {"RhCl3": {"spin": "singlet", "other_spins_over_it_kJ_mol": {"triplet": {"ωB97M-V": 8.6, "PW6B95-D3(BJ)": -3.1, "PBE0-D3(BJ)": -10.5, "r²SCAN-D4": -22.6}, "quintet": {"ωB97M-V": 30.4, "PW6B95-D3(BJ)": 22.2, "PBE0-D3(BJ)": 11.1, "r²SCAN-D4": -10.9}}, "reacting_bonds": ["Rh–Cl 2.16 Å, order 1.09"], "charges_e": ["Rh +0.47"], "dipole_D": 2.44, "symmetry_number": 3}, "CH3OH": {"spin": "singlet", "reacting_bonds": ["H–O 0.96 Å, order 0.98"], "dipole_D": 1.78, "symmetry_number": 1}, "Rh(CH3O)Cl2": {"spin": "singlet", "other_spins_over_it_kJ_mol": {"triplet": {"ωB97M-V": 11.8, "PW6B95-D3(BJ)": 6.2, "PBE0-D3(BJ)": 2.0, "r²SCAN-D4": -1.5}}, "reacting_bonds": ["Rh–O 1.79 Å, order 1.03"], "charges_e": ["Rh +0.48"], "dipole_D": 3.08, "symmetry_number": 1}, "HCl": {"spin": "singlet", "reacting_bonds": ["H–Cl 1.28 Å, order 0.99"], "dipole_D": 1.26, "symmetry_number": 1}}, "reaction_enthalpy_at_298_K_kJ_mol": {"ωB97M-V": 16.9, "PW6B95-D3(BJ)": 17.0, "PBE0-D3(BJ)": 14.0, "r²SCAN-D4": -0.3, "CCSD(T)": 5.9, "range": "17.3 kJ/mol, 160% of their mean size", "signs": "too near zero to tell"}, "of_which_zero_point_kJ_mol": -9.8, "reaction_entropy_at_298_K_J_mol_K": -14.2, "ωB97M-V_reaction_free_energy_at_1_bar_kJ_mol": {"100 °C": 22.5, "200 °C": 24.1, "300 °C": 25.6, "400 °C": 27.1}, "paths": [{"whole_spin": "singlet", "tries": 64, "path": "The lowest found. A lower one may exist.", "stages": [{"no_barrier": "On the potential the free products can fall together into the reactants' complex with no barrier. ωB97X-D3(BJ) single points at 20 places on that approach, from +1 to -105 kJ/mol over those molecules in their lowest spins, show none over 4 kJ/mol, though one between two of them wouldn't show, and that functional and basis tend to bind more than ωB97M-V does."}], "lowest_complexes_found": [{"what": "the reactants' complex", "enthalpy_over_the_free_reactants_at_298_K_kJ_mol": {"ωB97M-V": -108.2, "PW6B95-D3(BJ)": -98.5, "PBE0-D3(BJ)": -99.5, "r²SCAN-D4": -102.2, "range": "9.7 kJ/mol, 10% of their mean size", "signs": "agree"}, "entropy_at_298_K_J_mol_K": -155.4, "parting": ["Rh–Cl 2.19 Å, order 1.01", "H–O 0.97 Å, order 0.92"], "forming": ["Rh–O 2.14 Å, order 0.32", "H–Cl 2.45 Å, order 0.05"], "charge_on_the_first_reactants_atoms_e": -0.18}]}], "rates": {"no_saddle": "The methods enter only by the reaction's free energy, so their agreement says nothing of the rate's error.", "°C": [100, 200, 300, 400], "log10_rate_constant_cm3_per_molecule_and_s": {"ωB97M-V": [-12.6, -12.0, -11.6, -11.4], "PW6B95-D3(BJ)": [-12.6, -12.0, -11.6, -11.4], "PBE0-D3(BJ)": [-12.1, -11.7, -11.4, -11.2], "r²SCAN-D4": [-10.2, -10.2, -10.1, -10.1], "CCSD(T)": [-11.0, -10.8, -10.7, -10.5], "range": [2.4, 1.8, 1.5, 1.3]}, "ωB97M-V_log10_chance_per_collision": [-3.2, -2.7, -2.4, -2.1], "ωB97M-V_limited_at_300_°C_by": "the products' parting, so this is only a ceiling, and the need to line up can make the real rate far lower"}, "doubts": ["Some of these results are doubtful; see the notes after them."], "notes_on_the_results": {"doubts": ["RhCl3 is lower as a triplet in PW6B95-D3(BJ) (3 kJ/mol) and PBE0-D3(BJ) (10 kJ/mol) and r²SCAN-D4 (23 kJ/mol), but every method's values are for the singlet.", "RhCl3 is lower as a quintet in r²SCAN-D4 (11 kJ/mol), but every method's values are for the singlet."]}, "run_times": ["search over shapes, conformers and spins, with the learned potential OrbMol-v2, 4 runs (2 to 8 atoms): 10 to 47 s each on 4 vCPUs (AMD EPYC).", "ωB97X-D3(BJ) relaxations and vibrations, and single points in four functionals, in PySCF, 2 runs (4 to 8 atoms): 2,170 to 3,173 s each on 16 vCPUs (AMD EPYC).", "ωB97X-D3(BJ) relaxations and vibrations, and single points in four functionals, in PySCF, 2 runs (2 to 6 atoms): 8 to 31 s each on 4 vCPUs (AMD EPYC).", "search for a reaction's path, with the learned potential OrbMol-v2 (10 atoms): 172 s on 16 vCPUs (AMD EPYC).", "ωB97X-D3(BJ) single points along a path, in PySCF (10 atoms): 837 s on 8 vCPUs (AMD EPYC).", "ωB97X-D3(BJ) relaxation of a complex, its vibrations, and single points in four functionals, in PySCF (10 atoms): 521 s on 8 vCPUs (AMD EPYC).", "CCSD(T) in a triple-zeta basis, and MP2 in that and a quadruple-zeta one, in PySCF, 2 runs (4 to 8 atoms): 411 to 577 s each on 8 vCPUs (AMD EPYC).", "CCSD(T) in a triple-zeta basis, and MP2 in that and a quadruple-zeta one, in PySCF, 2 runs (2 to 6 atoms): 4 to 21 s each on 4 vCPUs (AMD EPYC)."]}